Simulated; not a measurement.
{"reaction": "W(CH3)5(NH2) + NH3 → W(CH3)4(NH2)2 + CH4", "what": "Protolysis in the gas: the NH2 of NH3 takes the place of CH3 on W, and that leaves with its H.", "about": "One reaction of two uncharged molecules in the gas. The first is a precursor for atomic layer or chemical vapour deposition, a fragment of one or the product of its earlier exchanges, and the other a co-reactant, etchant, by-product or radical that it may meet. Such reactions run where doses overlap, and are only analogues of those on a surface. The reaction was listed by rule, so the same pair may react faster in another way, and its molecules may never have been made. Each is taken as a monomer, though some, such as BH3 and many of Al's, dimerise. Formulas show which atoms are joined, and no multiple bonds.", "method": {"program": "PySCF 2.15.1, in Gaussian basis sets with density fitting. Elements beyond Kr have scalar-relativistic core potentials, and lighter ones no relativity.", "search": "The learned potential OrbMol-v2 searched each molecule's shapes, conformers and spins. It sought the path from random guesses with the bonds half made, and by drawing the free molecules together, and followed each saddle down on both sides. Isomers of one complex are taken to interconvert freely.", "structures": "The lowest few forms of each molecule and the lowest path's saddles were relaxed in ωB97X-D3(BJ), in def2-TZVP with def2-SVP on C and H. So were that path's intermediates, and the reactants' complex and the deepest one where the potential binds them by over 34 kJ/mol, in one whole spin. That functional also gave the harmonic vibrations (by finite differences), the dipoles, the Mayer bond orders and the Hirshfeld charges, whose free atoms are spherical, spin-restricted Hartree–Fock ones.", "energies": "Single points on those structures in def2-TZVPD, with no counterpoise correction. ωB97M-V is the main method, and each molecule has the spin that is lowest in it. Open shells are unrestricted, and so is a singlet saddle, pair's complex or molecule with a partly filled d shell, where ωB97X-D3(BJ) finds that lower. Those states were tested for stability only in that functional, from which the others start. The d⁰ molecules of Cr, Ru and Os were tested too, unless a doubt says otherwise, but are taken as open shells only where all four functionals prefer that by 8 kJ/mol or more, since exact exchange favours it. Other singlet molecules are restricted and untested. r²SCAN has no exact exchange, and usually puts barriers too low. Spin–orbit coupling is left out, but for the levels of free O, OH and halogen atoms, which are from separate first-order PBE0 runs in our DFT code.", "CCSD(T)": "On restricted Hartree–Fock orbitals with a frozen core, in def2-TZVPP, plus MP2's change on going to def2-QZVPP. It isn't extrapolated to a complete basis. Transition metals' outer s and p shells, and the d shells of Ga to Br and In to I, are correlated in these valence bases with no counterpoise correction, which overbinds their saddles and complexes (by up to 26 kJ/mol, or 39%, in a few tests in MP2).", "thermal_terms": "Ideal gases at 1 bar, of rigid rotors with unscaled harmonic vibrations, each in one conformer. The entropy of modes under about 100 cm⁻¹ is damped by Grimme's formula. All the methods share these terms.", "rates": "Transition-state theory from the free reactants over each saddle, with Eckart's tunnelling. That is in series with their meeting, as hard spheres 5 Å across, and with the products' parting, by detailed balance with such a meeting (or for a single product, with its falling apart at kT/h). They're forward rates, in the limit of high pressure, with any complex in a steady state. An error of 10 kJ/mol changes one eightfold at 300 °C. The shared entropies' error can be tenfold too, and isn't in the spread."}, "known_errors": ["Against measurements on small molecules, ωB97M-V missed three of our five marks. Its reaction enthalpies are off by 7 kJ/mol on average (8%) in 27 cases with no transition metal, which passed, and by 20 (24%) in 14 with one, which missed. Its 16 rates of abstraction are off threefold on average, which passed. Its 12 other rates are off twentyfold, and their changes between like cases by 106%, which missed. The worst are its only two of transition metals: Ti(NMe2)4 with NH3 is ten million times too slow, for no known reason, and Fe(CO)4 with H2, which changes spin, 20,000 times too fast. Its 20 activation energies are off by 7 kJ/mol (42%), which missed. In that order CCSD(T), which lacks that Ti case, is off by 6%, 16%, elevenfold, eightfold and 21%. Four more cases have no calculated rate. Nearly all the rates are of silanes and germanes, and none is of Mo, W, Ru, Rh or Ir, nor of an exchange between centres, a silylation, an addition to an oxo or a transfer of O.", "In 47 random cases with a rate, most of them small, a separate search from other random starts gave one over ten times higher in 1 (2%), by 300,000 times, and over ten times lower in 2.", "DFT refines only the potential's lowest saddle for a stage, unless that fails. "], "molecules": {"W(CH3)5(NH2)": {"spin": "singlet", "reacting_bonds": ["W–C 2.19 Å, order 0.99"], "charges_e": ["W +0.65"], "dipole_D": 2.03, "symmetry_number": 1}, "NH3": {"spin": "singlet", "reacting_bonds": ["H–N 1.01 Å, order 1.00"], "dipole_D": 1.7, "symmetry_number": 3}, "W(CH3)4(NH2)2": {"spin": "singlet", "reacting_bonds": ["W–N 1.97 Å, order 1.25"], "charges_e": ["W +0.66"], "dipole_D": 1.79, "symmetry_number": 2}, "CH4": {"spin": "singlet", "reacting_bonds": ["H–C 1.10 Å, order 1.00"], "dipole_D": 0.0, "symmetry_number": 12}}, "reaction_enthalpy_at_298_K_kJ_mol": {"ωB97M-V": -98.3, "PW6B95-D3(BJ)": -99.8, "PBE0-D3(BJ)": -95.0, "r²SCAN-D4": -101.8, "CCSD(T)": -102.0, "range": "7.0 kJ/mol, 7% of their mean size", "signs": "agree"}, "of_which_zero_point_kJ_mol": 4.5, "reaction_entropy_at_298_K_J_mol_K": -23.7, "ωB97M-V_reaction_free_energy_at_1_bar_kJ_mol": {"100 °C": -89.4, "200 °C": -86.8, "300 °C": -84.0, "400 °C": -81.3}, "paths": [{"whole_spin": "singlet", "tries": 176, "path": "The lowest found. A lower one may exist.", "stages": [{"saddle_between": "the reactants' complex and the products' complex, by descents on the potential, whose saddle is like this one", "imaginary_mode_cm-1": "1449i", "enthalpy_over_the_free_reactants_at_298_K_kJ_mol": {"ωB97M-V": 55.0, "PW6B95-D3(BJ)": 54.6, "PBE0-D3(BJ)": 51.0, "r²SCAN-D4": 44.7, "range": "10.3 kJ/mol, 20% of their mean size", "signs": "agree"}, "of_which_zero_point_kJ_mol": 5.8, "entropy_at_298_K_J_mol_K": -182.0, "parting": ["W–C 2.52 Å, order 0.53", "H–N 1.34 Å, order 0.37"], "forming": ["W–N 2.17 Å, order 0.73", "H–C 1.37 Å, order 0.46"], "other_bonds_between_the_two": ["W–H 2.05 Å, order 0.15"], "charge_on_the_first_reactants_atoms_e": -0.02, "structure_Å": "W 0.00 0.00 0.00; C -1.00 1.18 1.54; H -1.57 1.99 1.08; H -0.27 1.63 2.24; H -1.69 0.56 2.15; C 0.76 1.91 -0.64; H -0.10 2.58 -0.83; H 1.44 1.94 -1.50; H 1.29 2.30 0.25; C -0.05 -2.18 -0.38; H 0.93 -2.67 -0.41; H -0.61 -2.57 0.49; H -0.61 -2.46 -1.28; C 0.78 -0.78 1.86; H 1.39 0.04 2.28; H -0.01 -1.02 2.59; H 1.43 -1.65 1.72; C 0.19 -0.20 -2.51; H 0.98 0.21 -3.16; H -0.63 0.53 -2.57; H -0.14 -1.16 -2.92; N -1.87 -0.12 -0.56; H -2.18 -0.58 -1.40; H -2.64 0.02 0.08; N 2.05 -0.42 -0.57; H 2.70 0.35 -0.59; H 2.48 -1.27 -0.26; H 1.20 -0.41 -1.61"}], "lowest_complexes_found": [{"what": "the reactants' complex", "enthalpy_over_the_free_reactants_at_298_K_kJ_mol": {"ωB97M-V": -42.9, "PW6B95-D3(BJ)": -34.6, "PBE0-D3(BJ)": -31.6, "r²SCAN-D4": -32.1, "range": "11.3 kJ/mol, 32% of their mean size", "signs": "agree"}, "entropy_at_298_K_J_mol_K": -167.7, "parting": ["W–C 2.24 Å, order 1.00", "H–N 1.01 Å, order 0.95"], "forming": ["W–N 2.31 Å, order 0.48", "H–C 2.59 Å, order 0.00"], "charge_on_the_first_reactants_atoms_e": -0.27}]}], "rates": {"°C": [100, 200, 300, 400], "log10_rate_constant_cm3_per_molecule_and_s": {"ωB97M-V": [-22.9, -21.4, -20.3, -19.4], "PW6B95-D3(BJ)": [-22.8, -21.3, -20.2, -19.4], "PBE0-D3(BJ)": [-22.3, -20.9, -19.9, -19.1], "r²SCAN-D4": [-21.5, -20.2, -19.3, -18.6], "range": [1.4, 1.2, 1.0, 0.8]}, "ωB97M-V_log10_chance_per_collision": [-13.6, -12.2, -11.1, -10.3], "ωB97M-V_limited_at_300_°C_by": "a saddle", "ωB97M-V_tunnelling_factor_at_the_highest_saddle": [5.0, 2.5, 1.8, 1.5]}, "run_times": ["search over shapes, conformers and spins, with the learned potential OrbMol-v2, 4 runs (4 to 24 atoms): 9 to 119 s each on 4 vCPUs (AMD EPYC, Intel Xeon).", "ωB97X-D3(BJ) relaxations and vibrations, and single points in four functionals, in PySCF, 2 runs (23 to 24 atoms): 1,921 to 1,951 s each on 8 vCPUs (AMD EPYC).", "ωB97X-D3(BJ) relaxations and vibrations, and single points in four functionals, in PySCF, 2 runs (4 to 5 atoms): 15 to 16 s each on 4 vCPUs (AMD EPYC).", "search for a reaction's path, with the learned potential OrbMol-v2, 2 runs (28 atoms): 1,903 to 1,936 s each on 16 vCPUs (AMD EPYC).", "ωB97X-D3(BJ) saddle search and vibrations, and single points in four functionals, in PySCF (28 atoms): 3,443 s on 8 vCPUs (AMD EPYC).", "ωB97X-D3(BJ) relaxation of a complex, its vibrations, and single points in four functionals, in PySCF (28 atoms): 5,296 s on 8 vCPUs (AMD EPYC).", "CCSD(T) in a triple-zeta basis, and MP2 in that and a quadruple-zeta one, in PySCF, 2 runs (23 to 24 atoms): 7,886 to 8,679 s each on 32 vCPUs (AMD EPYC).", "CCSD(T) in a triple-zeta basis, and MP2 in that and a quadruple-zeta one, in PySCF, 2 runs (4 to 5 atoms): 7 to 8 s each on 4 vCPUs (AMD EPYC)."]}